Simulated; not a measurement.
{"material": "amorphous Al₆₇Ta₂₆Si₇ oxide", "family": "silicate, aluminate and oxynitride glasses", "design": {"Al": 67, "Mg": 0, "Sr": 0, "La": 0, "Y": 0, "Sc": 0, "Ta": 26, "Ti": 0, "nitrogen": 0}, "nominal_atomic_percent": {"Al": 23.97, "Ta": 9.3, "Si": 2.5, "O": 64.22}, "method": "One small cell of this glass, which a learned potential quenched from the melt. r²SCAN in the DFT code relaxed the atoms without spin, in a cell whose volume the potential had set, and HSE06 was run on the result. A gap lies between a cell's highest filled and lowest empty levels at Γ, so tail and defect states count. The formation energy is from the elements' crystals and O₂ and N₂ molecules, with no correction. The quench is many orders of magnitude faster than any real melt's, and the glass has no hydrogen or pores, so a deposited film may be denser or lighter. This composition may crystallise or unmix when it is really melted.", "check_against_measurements": "None of these values has been checked against measurements.", "atoms_in_the_cell": {"Al": 19, "O": 50, "Si": 2, "Ta": 7}, "shows_crystalline_order": false, "formation_energy_ev_per_atom": -3.057, "r2scan_gap_ev": 3.5, "hse06_gap_ev": 4.683, "relaxation": {"converged": true, "steps": 8, "energy_change_ev": -0.197, "largest_force_left_ev_per_angstrom": 0.029}, "structure_from_the_learned_potential": {"cubic_cell_side_angstrom": 9.991, "positions_angstrom": {"Al": [[7.349, 4.453, 3.513], [5.247, 8.92, 4.755], [0.497, 4.311, 5.017], [7.717, 8.562, 7.113], [2.42, 2.815, 7.191], [2.674, 9.391, 3.083], [9.154, 0.084, 9.554], [0.966, 5.13, 7.696], [2.966, 2.374, 2.308], [0.56, 7.941, 8.084], [8.013, 7.518, 4.133], [1.809, 5.505, 2.44], [9.756, 5.572, 0.39], [0.885, 3.07, 0.037], [0.236, 8.89, 4.994], [5.131, 7.253, 2.506], [7.771, 2.934, 0.464], [8.011, 5.528, 6.412], [6.374, 1.016, 6.154]], "O": [[4.675, 2.906, 2.263], [6.122, 2.928, 9.757], [8.631, 8.225, 5.606], [6.395, 7.935, 3.749], [7.894, 1.249, 9.824], [0.441, 1.27, 9.632], [9.384, 8.279, 3.294], [2.522, 1.184, 7.798], [1.735, 8.737, 9.064], [5.806, 1.552, 7.737], [9.159, 9.091, 8.076], [6.685, 8.937, 8.891], [6.955, 4.232, 6.894], [9.145, 8.83, 0.754], [4.17, 0.172, 9.763], [4.007, 3.524, 7.34], [1.472, 3.656, 8.462], [1.787, 8.364, 4.192], [7.954, 5.769, 4.593], [9.69, 5.06, 6.474], [5.993, 5.558, 2.784], [5.556, 5.49, 8.941], [8.064, 6.188, 0.447], [9.174, 3.305, 4.31], [2.9, 1.054, 3.328], [7.962, 1.656, 6.032], [7.485, 6.834, 7.532], [2.391, 2.155, 0.678], [2.59, 3.906, 3.085], [4.248, 8.662, 3.16], [5.454, 0.815, 4.592], [1.045, 8.026, 6.411], [3.578, 6.11, 2.392], [1.245, 5.744, 4.205], [1.551, 9.247, 1.711], [6.018, 3.503, 4.281], [0.602, 6.743, 1.632], [1.099, 4.52, 1.106], [6.012, 0.745, 1.485], [1.634, 3.333, 5.799], [4.007, 8.101, 5.739], [6.341, 9.26, 6.26], [2.339, 5.976, 7.06], [9.151, 3.806, 9.897], [5.609, 7.551, 0.861], [7.923, 1.16, 3.494], [0.292, 6.324, 8.818], [3.961, 5.526, 4.986], [7.436, 3.281, 2.147], [0.115, 0.639, 4.866]], "Si": [[0.202, 8.322, 1.845], [8.905, 1.685, 4.716]], "Ta": [[5.633, 3.768, 8.091], [6.169, 1.775, 3.028], [4.438, 4.597, 3.457], [5.982, 0.647, 9.505], [6.674, 6.918, 9.497], [2.579, 6.944, 5.485], [2.305, 0.457, 9.464]]}}, "structure_relaxed_by_dft": {"cubic_cell_side_angstrom": 9.991, "positions_angstrom": {"Al": [[7.252, 4.52, 3.462], [5.244, 8.919, 4.725], [0.556, 4.262, 5.016], [7.734, 8.532, 7.08], [2.445, 2.826, 7.202], [2.64, 9.403, 3.097], [9.167, 0.095, 9.522], [0.975, 5.154, 7.692], [2.922, 2.344, 2.339], [0.579, 7.955, 8.077], [8.018, 7.531, 4.107], [1.783, 5.516, 2.434], [9.749, 5.587, 0.384], [0.88, 3.075, 0.028], [0.261, 8.857, 4.997], [5.093, 7.262, 2.503], [7.761, 2.935, 0.463], [8.034, 5.525, 6.384], [6.392, 1.001, 6.155]], "O": [[4.635, 2.829, 2.363], [6.105, 2.916, 9.765], [8.649, 8.172, 5.595], [6.391, 7.932, 3.734], [7.897, 1.256, 9.796], [0.463, 1.279, 9.594], [9.376, 8.312, 3.275], [2.594, 1.195, 7.827], [1.718, 8.791, 9.065], [5.8, 1.561, 7.737], [9.156, 9.087, 8.049], [6.671, 8.957, 8.886], [6.957, 4.238, 6.892], [9.143, 8.844, 0.724], [4.194, 0.255, 9.881], [4.035, 3.554, 7.34], [1.474, 3.669, 8.453], [1.803, 8.332, 4.202], [7.951, 5.764, 4.546], [9.709, 5.034, 6.462], [5.926, 5.571, 2.752], [5.582, 5.484, 8.963], [8.03, 6.177, 0.467], [9.285, 3.234, 4.325], [2.756, 1.063, 3.391], [7.974, 1.647, 6.053], [7.491, 6.818, 7.545], [2.357, 2.17, 0.699], [2.561, 3.924, 3.042], [4.24, 8.709, 3.139], [5.455, 0.826, 4.598], [1.068, 8.0, 6.408], [3.546, 6.128, 2.43], [1.241, 5.727, 4.206], [1.533, 9.253, 1.718], [6.027, 3.513, 4.262], [0.565, 6.756, 1.619], [1.077, 4.539, 1.083], [6.101, 0.775, 1.49], [1.71, 3.294, 5.778], [4.037, 8.033, 5.703], [6.357, 9.245, 6.241], [2.356, 5.991, 7.077], [9.136, 3.813, 9.882], [5.577, 7.552, 0.843], [7.941, 1.17, 3.536], [0.271, 6.338, 8.808], [3.93, 5.438, 5.01], [7.439, 3.312, 2.146], [0.131, 0.601, 4.925]], "Si": [[0.188, 8.341, 1.831], [8.946, 1.667, 4.75]], "Ta": [[5.653, 3.774, 8.094], [6.208, 1.775, 3.048], [4.379, 4.567, 3.463], [5.982, 0.659, 9.496], [6.664, 6.933, 9.507], [2.583, 6.917, 5.473], [2.318, 0.486, 9.481]]}}, "run_times": ["a learned potential's quench at 7 K/ps in LAMMPS, 4 melts to a run, 4 runs (397 to 402 atoms): 3,402 to 3,437 s each on 4 vCPUs (AMD EPYC).", "a learned potential's quench of 6 small cells in LAMMPS (78 atoms): 294 s on 4 vCPUs (AMD EPYC).", "r²SCAN relaxation, 6 runs (78 to 79 atoms): 15 to 103 s each on 16 vCPUs (AMD EPYC).", "r²SCAN single point, 6 runs (78 to 79 atoms): 5 to 10 s each on 16 vCPUs (AMD EPYC, Intel Xeon).", "HSE06 single point, 6 runs (78 to 79 atoms): 15 to 30 s each on 16 vCPUs (AMD EPYC)."]}